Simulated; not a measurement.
{"series": "Selective deposition: MoCl₅ [molybdenum pentachloride] on a layer of each inhibitor on bare Cu(100)", "what_changes": "the inhibitor", "about": "These values are gathered from the members' own records, and the series may have further members that aren't given here. A pair of members is compared in the methods that have both. The methods disagree on it if two put it in opposite orders, each by more than any stated margin, and it's otherwise too close to tell if one is within that margin. Signs are counted likewise. A percentage is null where the mean size is within the margin. Agreement between methods doesn't show that they're right.", "quantities": [{"quantity": "the whole precursor's adsorption energy on the full layer, in eV", "methods_and_checks": ["Plane-wave PAW DFT on slabs in the DFT code. Learned potentials proposed the structures, r²SCAN+rVV10 converged them, and any other method is a single point on those. Energies have no zero-point terms. Each member has the fastest of its searched reactions, by transition-state theory at 250 °C and 10 Pa, so the sort can change along the series. A product can fall back until its by-product leaves, or until a further step uses it up, which is assumed to take a second. An H atom that splits off an arriving molecule on a metal is assumed not to return. The layer is one packing in a small periodic cell, on an ideal slab, and a missing molecule repeats in every cell. A real layer has a range of gaps, and boundaries and dirt, and can spread aside to make room. A co-reactant can also change it, as by hydrolysing a silane's remaining ligands. So these numbers don't say whether a real film grows. No barrier in a layer has been checked against a measurement. Forty cases on layers were searched again, from another seed and with twice the effort. In r²SCAN+rVV10, 76 bound states moved by 0.06 eV on average (5% of the binding), and three were lower by 0.2 to 0.9 eV. 126 reactions' tops moved by 0.15 eV (13% of their mean distance from the gas's level): 12 were lower by 0.2 to 1.3 eV, and 14 higher by 0.2 to 1.0. So the fastest rate at 250 °C moved over a hundredfold on 17 of 75 faces. Both searches share their potentials and their rules for sites, and can miss the same path. These are calculated steps on ideal slabs, and no forecast of whether or where a film grows, even where the methods agree. A rule that we built on such steps called 22 of 50 published cases of selective deposition rightly (44%), where always saying “no selectivity” gets 25."], "members": [{"member": "BuSH [butanethiol]", "note": "It's held by a transfer of charge, with no bond, and so this depends on its coverage.", "r²SCAN+rVV10": -1.44, "rev-vdW-DF2": -1.13, "optB88-vdW": -1.31}, {"member": "SiMe₃(NMe₂) [(dimethylamino)trimethylsilane]", "note": "It's held by a transfer of charge, with no bond, and so this depends on its coverage.", "r²SCAN+rVV10": -2.11, "rev-vdW-DF2": -1.45, "optB88-vdW": -1.69}]}, {"quantity": "the energy of the fastest reaction's top on the full layer, from the reactants, in eV"}, {"quantity": "the whole precursor's adsorption energy on the layer with one molecule missing, in eV", "methods_and_checks": ["Plane-wave PAW DFT on slabs in the DFT code. Learned potentials proposed the structures, r²SCAN+rVV10 converged them, and any other method is a single point on those. Energies have no zero-point terms. Each member has the fastest of its searched reactions, by transition-state theory at 250 °C and 10 Pa, so the sort can change along the series. A product can fall back until its by-product leaves, or until a further step uses it up, which is assumed to take a second. An H atom that splits off an arriving molecule on a metal is assumed not to return. The layer is one packing in a small periodic cell, on an ideal slab, and a missing molecule repeats in every cell. A real layer has a range of gaps, and boundaries and dirt, and can spread aside to make room. A co-reactant can also change it, as by hydrolysing a silane's remaining ligands. So these numbers don't say whether a real film grows. No barrier in a layer has been checked against a measurement. Forty cases on layers were searched again, from another seed and with twice the effort. In r²SCAN+rVV10, 76 bound states moved by 0.06 eV on average (5% of the binding), and three were lower by 0.2 to 0.9 eV. 126 reactions' tops moved by 0.15 eV (13% of their mean distance from the gas's level): 12 were lower by 0.2 to 1.3 eV, and 14 higher by 0.2 to 1.0. So the fastest rate at 250 °C moved over a hundredfold on 17 of 75 faces. Both searches share their potentials and their rules for sites, and can miss the same path. These are calculated steps on ideal slabs, and no forecast of whether or where a film grows, even where the methods agree. A rule that we built on such steps called 22 of 50 published cases of selective deposition rightly (44%), where always saying “no selectivity” gets 25."], "members": [{"member": "BuSH [butanethiol]", "note": "It binds more strongly beyond a barrier to its entry. It's held by a transfer of charge, with no bond, and so this depends on its coverage.", "r²SCAN+rVV10": -1.96, "rev-vdW-DF2": -1.52, "optB88-vdW": -1.8}, {"member": "SiMe₃(NMe₂) [(dimethylamino)trimethylsilane]", "r²SCAN+rVV10": -4.73, "rev-vdW-DF2": -3.43, "optB88-vdW": -3.61}]}, {"quantity": "the energy of the fastest reaction's top on the layer with one molecule missing, from the reactants, in eV"}]}